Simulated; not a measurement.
{"series": "Adsorption of C2H6 on fluorinated crystalline oxides", "what_changes": "the oxide", "about": "These values are gathered from the members' own records, and the series may have further members that aren't given here. A pair of members is compared in the methods that have both. The methods disagree on it if two put it in opposite orders, each by more than any stated margin, and it's otherwise too close to tell if one is within that margin. Signs are counted likewise. A percentage is null where the mean size is within the margin. Agreement between methods doesn't show that they're right.", "quantities": [{"quantity": "adsorption energy, in eV", "methods_and_checks": ["Plane-wave PAW DFT, with one adsorbate in a periodic slab's cell. A learned potential proposed the poses, r²SCAN+rVV10 relaxed the best, and the other functionals took its lowest structure, which they relaxed again on metals and left as it was elsewhere, so another form may be lower in them. Each value is for the lowest structure found in which the adsorbate stays whole, counted from the clean slab and the free adsorbate, and is negative for binding. A member that reacted in every start, or in effect in its lowest structure, is missing. Reactions weren't searched for and no barrier was calculated, so a member with no remark on a lower product may be only metastable too. Members can also differ in their cell, as each one's coverage shows, and unlike surfaces in their slab's thickness and in how fully they're ended."], "members": [{"member": "fluorinated α-Al₂O₃(0001), with 15.3 bridging F per nm²", "note": "0.7 per nm²; no bond to the surface; its class is unchecked against measurements", "r²SCAN+rVV10": -0.17, "rev-vdW-DF2": -0.15, "RPBE-D3": -0.19, "HSE06-D3": -0.21, "ωB97M-V": -0.18}, {"member": "α-cristobalite SiO₂(101) with 4.9 F per nm²", "note": "0.6 per nm²; no bond to the surface; its class is unchecked against measurements", "r²SCAN+rVV10": -0.24, "rev-vdW-DF2": -0.2, "RPBE-D3": -0.23, "HSE06-D3": -0.24, "ωB97M-V": -0.25}, {"member": "fluorinated anatase TiO₂(101), with 5.2 terminal F and 5.2 bridging F per nm²", "note": "0.9 per nm²; no bond to the surface; its class is unchecked against measurements", "r²SCAN+rVV10": -0.22, "rev-vdW-DF2": -0.16, "RPBE-D3": -0.22, "HSE06-D3": -0.24, "ωB97M-V": -0.22}, {"member": "fluorinated wurtzite ZnO(10-10), with 11.9 F per nm²", "note": "0.7 per nm²; no bond to the surface; counted from a metastable form of the clean slab; its class is unchecked against measurements", "r²SCAN+rVV10": -0.3, "rev-vdW-DF2": -0.21, "RPBE-D3": -0.28, "HSE06-D3": -0.27, "ωB97M-V": -0.28}, {"member": "fluorinated β-Ga₂O₃(010), with 2.9 terminal F and 8.7 bridging F per nm²", "note": "0.7 per nm²; H partly bonded to the surface's Ga at 2.19 Å; counted from a metastable form of the clean slab; its class is unchecked against measurements", "r²SCAN+rVV10": -0.42, "rev-vdW-DF2": -0.31, "RPBE-D3": -0.28, "HSE06-D3": -0.34, "ωB97M-V": -0.4}, {"member": "fluorinated bixbyite Y₂O₃(111), with 3.1 bridging F per nm²", "note": "0.5 per nm²; C partly bonded to the surface's Y at 3.13 Å; its class is unchecked against measurements", "r²SCAN+rVV10": -0.47, "rev-vdW-DF2": -0.37, "RPBE-D3": -0.43, "HSE06-D3": -0.53, "ωB97M-V": -0.47}, {"member": "fluorinated monoclinic ZrO₂(-111), with 18.0 F per nm²", "note": "0.8 per nm²; no bond to the surface; counted from a metastable form of the clean slab; its class is unchecked against measurements", "r²SCAN+rVV10": -0.27, "rev-vdW-DF2": -0.2, "RPBE-D3": -0.23, "HSE06-D3": -0.29, "ωB97M-V": -0.29}, {"member": "fluorinated bixbyite In₂O₃(111), with 3.4 bridging F per nm²", "note": "0.6 per nm²; no bond to the surface; its class is unchecked against measurements", "r²SCAN+rVV10": -0.45, "rev-vdW-DF2": -0.32, "RPBE-D3": -0.32, "HSE06-D3": -0.45, "ωB97M-V": -0.45}, {"member": "fluorinated rutile SnO₂(110), with 4.7 terminal F and 4.7 bridging F per nm²", "note": "0.8 per nm²; no bond to the surface; its class is unchecked against measurements", "r²SCAN+rVV10": -0.24, "rev-vdW-DF2": -0.18, "RPBE-D3": -0.19, "HSE06-D3": -0.24, "ωB97M-V": -0.24}, {"member": "fluorinated monoclinic HfO₂(-111), with 18.3 F per nm²", "note": "0.8 per nm²; no bond to the surface; counted from a metastable form of the clean slab; its class is unchecked against measurements", "r²SCAN+rVV10": -0.27, "rev-vdW-DF2": -0.19, "RPBE-D3": -0.22, "HSE06-D3": -0.28, "ωB97M-V": -0.29}], "agreement": {"margin": 0.05, "all methods": {"on_each_member's_sign": {"agree": 10, "disagree": 0}, "on_each_pair's_order": {"agree": 18, "disagree": 0, "too_close_to_tell": 27}}, "rev-vdW-DF2 against r²SCAN+rVV10": {"on_each_member's_sign": {"agree": 10, "disagree": 0}, "on_each_pair's_order": {"agree": 22, "disagree": 0, "too_close_to_tell": 23}, "mean_difference": 0.076, "mean_absolute_difference_as_percent_of_the_mean_size": 24.9, "mean_absolute_difference_in_changes_between_members_as_percent_of_their_mean_size": 33.0}, "RPBE-D3 against r²SCAN+rVV10": {"on_each_member's_sign": {"agree": 10, "disagree": 0}, "on_each_pair's_order": {"agree": 20, "disagree": 0, "too_close_to_tell": 25}, "mean_difference": 0.046, "mean_absolute_difference_as_percent_of_the_mean_size": 16.4, "mean_absolute_difference_in_changes_between_members_as_percent_of_their_mean_size": 49.0}, "HSE06-D3 against r²SCAN+rVV10": {"on_each_member's_sign": {"agree": 10, "disagree": 0}, "on_each_pair's_order": {"agree": 23, "disagree": 0, "too_close_to_tell": 22}, "mean_difference": -0.004, "mean_absolute_difference_as_percent_of_the_mean_size": 8.5, "mean_absolute_difference_in_changes_between_members_as_percent_of_their_mean_size": 35.6}, "ωB97M-V against r²SCAN+rVV10": {"on_each_member's_sign": {"agree": 10, "disagree": 0}, "on_each_pair's_order": {"agree": 27, "disagree": 0, "too_close_to_tell": 18}, "mean_difference": -0.002, "mean_absolute_difference_as_percent_of_the_mean_size": 3.3, "mean_absolute_difference_in_changes_between_members_as_percent_of_their_mean_size": 13.4}}}]}